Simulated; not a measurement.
{"formula": "Sr2As6O11", "space_group": "P1", "property": "surface energy and band edges", "of": {"face": "(1 0 0)", "terminations": ["O, with O at 0.81 Å and 2 As at 1.25 Å beneath it as cut", "O, with O at 0.43 Å and As2O at 1.04 Å beneath it as cut"]}, "method": {"name": "r²SCAN on a slab", "program": "dft"}, "notes": ["The cut parts a slightly buckled plane of atoms, and a face that ends in the whole plane can have very different values.", "The cut breaks 8.6 Sr–O (2.66 to 2.95 Å) and 3.4 As–O (1.89 to 1.90 Å) bonds per nm², for the two new faces together.", "The slab's two sides differ, so its energy and stress are their means, and any pair of numbers is in the order of the terminations.", "The slab is bare and stoichiometric. A learned potential (PET-OMat) chose its cut and starting positions, from which r²SCAN relaxed it, with its middle held.", "The remaining notes are on the crystal's structure and ground state.", "The gap in r²SCAN is typically 20 to 30% too narrow, by our tests."], "caution": "Some of these results are doubtful; see the notes after them.", "values": {"mean_surface_energy_J_per_m2": null, "ionisation_energy_eV": null, "electron_affinity_eV": null}, "structure": {"cell": {"a": 5.206, "b": 6.895, "c": 8.998, "alpha": 70.06, "beta": 84.93, "gamma": 82.23}, "sites": [["Sr", "1a", 0, 0, 0], ["Sr", "1a", 0.4536, 0.6241, 0.8458], ["As", "1a", 0.0386, 0.9151, 0.5452], ["As", "1a", 0.4752, 0.7053, 0.3458], ["As", "1a", 0.4963, 0.1886, 0.2569], ["As", "1a", 0.5069, 0.1588, 0.7162], ["As", "1a", 0.9704, 0.4447, 0.1708], ["As", "1a", 0.979, 0.4305, 0.6253], ["O", "1a", 0.0127, 0.6357, 0.9973], ["O", "1a", 0.1131, 0.9737, 0.7042], ["O", "1a", 0.2036, 0.7481, 0.2474], ["O", "1a", 0.2275, 0.2472, 0.1308], ["O", "1a", 0.233, 0.3357, 0.7656], ["O", "1a", 0.3563, 0.773, 0.5235], ["O", "1a", 0.5166, 0.9645, 0.893], ["O", "1a", 0.6258, 0.9482, 0.2361], ["O", "1a", 0.7089, 0.3353, 0.1018], ["O", "1a", 0.7331, 0.3168, 0.7689], ["O", "1a", 0.8899, 0.6741, 0.6577]], "relaxed_in": "r²SCAN", "starting_structure": "a guess, made by putting other elements into another crystal's structure, and relaxing or resizing it with learned potentials", "slab": {"atoms": 76, "thickness_A": 20.6, "surface_cell": {"a": 6.9, "b": 9.0, "gamma": 70.1}}}, "ground_state": {"method": "r²SCAN", "program": "dft", "energy_above_hull_meV_per_atom": 5, "magnetic_order": "none"}, "notes_on_the_results": {"notes": ["More than 3.5 Å below the face, neighbouring atoms move 0.9 Å against each other as the slab relaxes, so it may no longer be a piece of this crystal. So its figures are unreliable, and none is given as a value."], "on_the_method": {"known_error": "None applies, since it gives no value."}}, "run_times": {"this_property": ["The learned potential PET-OMat, first guess at the structure, which DFT may not use (19 atoms): 17 s on 4 vCPUs (AMD EPYC).", "The learned potential PET-OMat, screening and relaxations of candidate slabs, 5 runs (at most 128 atoms): from 3.8 min (1 face) to 16 min (15 faces) on 16 vCPUs (AMD EPYC), summing to 32 min.", "r²SCAN single point, 20 runs: from 15 s (19 atoms, 54 k-points) to 14 min (114 atoms, 44 k-points, cell with vacuum) on 16 vCPUs, summing to 64 min.", "r²SCAN single point, 3 runs (19 atoms): from 20 s (45 k-points) to 34 s (48 k-points) on 4 vCPUs (Intel Xeon), summing to 84 s.", "r²SCAN relaxation in a fixed cell, 5 runs (cell with vacuum): from 81 s (57 atoms, 6 k-points, 8 steps) to 7.8 min (114 atoms, 21 k-points, 5 steps) on 16 vCPUs, summing to 23 min.", "r²SCAN single point with band energies, 2 runs (cell with vacuum): 3.2 min (76 atoms, 9 k-points, bands at 20 k-points) and 12 min (114 atoms, 44 k-points, bands at 22 k-points) on 16 vCPUs.", "r²SCAN single point with band energies, 2 runs (19 atoms, bands at 1 k-point): 16 s (18 k-points) and 19 s (24 k-points) on 4 vCPUs (Intel Xeon).", "HSE06 single point with band energies (19 atoms, 18 k-points, bands at 2 k-points): 31 s on 16 vCPUs (Intel Xeon).", "Together these used 36 vCPU-hours.", "These runs were for 5 cuts of its faces together."]}}